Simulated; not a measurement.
{"series": "Adsorption of compounds of W on α-cristobalite SiO₂(101) with 4.9 Si–CH₃ per nm²", "what_changes": "the ligands", "about": "These values are gathered from the members' own records, and the series may have further members that aren't given here. A pair of members is compared in the methods that have both. The methods disagree on it if two put it in opposite orders, each by more than any stated margin, and it's otherwise too close to tell if one is within that margin. Signs are counted likewise. A percentage is null where the mean size is within the margin. Agreement between methods doesn't show that they're right.", "quantities": [{"quantity": "adsorption energy, in eV", "methods_and_checks": ["Plane-wave PAW DFT, with one adsorbate in a periodic slab's cell. A learned potential proposed the poses, r²SCAN+rVV10 relaxed the best, and the other functionals took its lowest structure, which they relaxed again on metals and left as it was elsewhere, so another form may be lower in them. Each value is for the lowest structure found in which the adsorbate stays whole, counted from the clean slab and the free adsorbate, and is negative for binding. A member that reacted in every start, or in effect in its lowest structure, is missing. Reactions weren't searched for and no barrier was calculated, so a member with no remark on a lower product may be only metastable too. Members can also differ in their cell, as each one's coverage shows, and unlike surfaces in their slab's thickness and in how fully they're ended."], "members": [{"member": "WCl5", "note": "0.6 per nm²; no bond to the surface; the search also met a lower product of a reaction, at -0.45 eV in r²SCAN+rVV10; its class is unchecked against measurements", "r²SCAN+rVV10": -0.38, "rev-vdW-DF2": -0.32, "RPBE-D3": -0.44, "HSE06-D3": -0.53, "ωB97M-V": -0.46}, {"member": "WF6", "note": "0.6 per nm²; no bond to the surface; the search also met a lower product of a reaction, at -0.37 eV in r²SCAN+rVV10; its class is unchecked against measurements", "r²SCAN+rVV10": -0.27, "rev-vdW-DF2": -0.19, "RPBE-D3": -0.29, "HSE06-D3": -0.32, "ωB97M-V": -0.26}, {"member": "W(CO)6", "note": "0.6 per nm²; no bond to the surface; its class is unchecked against measurements", "r²SCAN+rVV10": -0.39, "rev-vdW-DF2": -0.29, "RPBE-D3": -0.42, "HSE06-D3": -0.44, "ωB97M-V": -0.44}, {"member": "W(NtBu)2(NMe2)2", "note": "0.6 per nm²; no bond to the surface; its class is unchecked against measurements", "r²SCAN+rVV10": -0.62, "rev-vdW-DF2": -0.55, "RPBE-D3": -0.69, "HSE06-D3": -0.72, "ωB97M-V": -0.71}], "agreement": {"margin": 0.05, "all methods": {"on_each_member's_sign": {"agree": 4, "disagree": 0}, "on_each_pair's_order": {"agree": 5, "disagree": 0, "too_close_to_tell": 1}}, "rev-vdW-DF2 against r²SCAN+rVV10": {"on_each_member's_sign": {"agree": 4, "disagree": 0}, "on_each_pair's_order": {"agree": 5, "disagree": 0, "too_close_to_tell": 1}, "mean_difference": 0.0775, "mean_absolute_difference_as_percent_of_the_mean_size": 18.7, "mean_absolute_difference_in_changes_between_members_as_percent_of_their_mean_size": 12.3}, "RPBE-D3 against r²SCAN+rVV10": {"on_each_member's_sign": {"agree": 4, "disagree": 0}, "on_each_pair's_order": {"agree": 5, "disagree": 0, "too_close_to_tell": 1}, "mean_difference": -0.045, "mean_absolute_difference_as_percent_of_the_mean_size": 10.8, "mean_absolute_difference_in_changes_between_members_as_percent_of_their_mean_size": 17.0}, "HSE06-D3 against r²SCAN+rVV10": {"on_each_member's_sign": {"agree": 4, "disagree": 0}, "on_each_pair's_order": {"agree": 5, "disagree": 0, "too_close_to_tell": 1}, "mean_difference": -0.0875, "mean_absolute_difference_as_percent_of_the_mean_size": 21.1, "mean_absolute_difference_in_changes_between_members_as_percent_of_their_mean_size": 33.0}, "ωB97M-V against r²SCAN+rVV10": {"on_each_member's_sign": {"agree": 4, "disagree": 0}, "on_each_pair's_order": {"agree": 5, "disagree": 0, "too_close_to_tell": 1}, "mean_difference": -0.0525, "mean_absolute_difference_as_percent_of_the_mean_size": 13.9, "mean_absolute_difference_in_changes_between_members_as_percent_of_their_mean_size": 31.1}}}]}